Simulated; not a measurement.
{"series": "Adsorption of TaCl5 on monoclinic HfO₂(001)", "what_changes": "how the surface is ended", "about": "These values are gathered from the members' own records, and the series may have further members that aren't given here. A pair of members is compared in the methods that have both. The methods disagree on it if two put it in opposite orders, each by more than any stated margin, and it's otherwise too close to tell if one is within that margin. Signs are counted likewise. A percentage is null where the mean size is within the margin. Agreement between methods doesn't show that they're right.", "quantities": [{"quantity": "adsorption energy, in eV", "methods_and_checks": ["Plane-wave PAW DFT, with one adsorbate in a periodic slab's cell. A learned potential proposed the poses, r²SCAN+rVV10 relaxed the best, and the other functionals took its lowest structure, which they relaxed again on metals and left as it was elsewhere, so another form may be lower in them. Each value is for the lowest structure found in which the adsorbate stays whole, counted from the clean slab and the free adsorbate, and is negative for binding. A member that reacted in every start, or in effect in its lowest structure, is missing. Reactions weren't searched for and no barrier was calculated, so a member with no remark on a lower product may be only metastable too. Members can also differ in their cell, as each one's coverage shows, and unlike surfaces in their slab's thickness and in how fully they're ended."], "members": [{"member": "bare monoclinic HfO₂(001)", "note": "0.9 per nm²; Ta bonded to the surface's O at 1.88 Å; counted from a metastable form of the clean slab; the search also met a lower product of a reaction, at -4.62 eV in r²SCAN+rVV10; its class is unchecked against measurements", "r²SCAN+rVV10": -3.53, "rev-vdW-DF2": -2.86, "RPBE-D3": -2.37, "HSE06-D3": -3.75, "ωB97M-V": -3.71}, {"member": "fluorinated monoclinic HfO₂(001), with 7.6 bridging F per nm²", "note": "0.9 per nm²; Ta bonded to the surface's O at 1.94 Å; counted from a metastable form of the clean slab; its class is unchecked against measurements", "r²SCAN+rVV10": -1.86, "rev-vdW-DF2": -1.4, "RPBE-D3": -1.07, "HSE06-D3": -2.07, "ωB97M-V": -2.05}, {"member": "aminated monoclinic HfO₂(001), with 3.8 bridging NH₂ and 3.8 bridging OH per nm²", "note": "0.9 per nm²; Ta bonded to the surface's O at 1.96 Å, hydrogen-bonded, with 1 Ta–Cl bond much stretched; counted from a metastable form of the clean slab; its class is unchecked against measurements; its own record has a doubt", "r²SCAN+rVV10": -1.97, "rev-vdW-DF2": -1.52, "RPBE-D3": -1.39, "HSE06-D3": -2.3, "ωB97M-V": -2.25}, {"member": "hydroxylated monoclinic HfO₂(001), with 7.6 bridging OH per nm²", "note": "0.9 per nm²; Ta bonded to the surface's O at 1.96 Å, hydrogen-bonded; its class is unchecked against measurements", "r²SCAN+rVV10": -2.29, "rev-vdW-DF2": -1.84, "RPBE-D3": -1.56, "HSE06-D3": -2.58, "ωB97M-V": -2.57}], "agreement": {"margin": 0.05, "all methods": {"on_each_member's_sign": {"agree": 4, "disagree": 0}, "on_each_pair's_order": {"agree": 6, "disagree": 0}}, "rev-vdW-DF2 against r²SCAN+rVV10": {"on_each_member's_sign": {"agree": 4, "disagree": 0}, "on_each_pair's_order": {"agree": 6, "disagree": 0}, "mean_difference": 0.508, "mean_absolute_difference_as_percent_of_the_mean_size": 21.0, "mean_absolute_difference_in_changes_between_members_as_percent_of_their_mean_size": 12.6}, "RPBE-D3 against r²SCAN+rVV10": {"on_each_member's_sign": {"agree": 4, "disagree": 0}, "on_each_pair's_order": {"agree": 6, "disagree": 0}, "mean_difference": 0.815, "mean_absolute_difference_as_percent_of_the_mean_size": 33.8, "mean_absolute_difference_in_changes_between_members_as_percent_of_their_mean_size": 33.8}, "HSE06-D3 against r²SCAN+rVV10": {"on_each_member's_sign": {"agree": 4, "disagree": 0}, "on_each_pair's_order": {"agree": 6, "disagree": 0}, "mean_difference": -0.262, "mean_absolute_difference_as_percent_of_the_mean_size": 10.9, "mean_absolute_difference_in_changes_between_members_as_percent_of_their_mean_size": 8.1}, "ωB97M-V against r²SCAN+rVV10": {"on_each_member's_sign": {"agree": 4, "disagree": 0}, "on_each_pair's_order": {"agree": 6, "disagree": 0}, "mean_difference": -0.232, "mean_absolute_difference_as_percent_of_the_mean_size": 9.6, "mean_absolute_difference_in_changes_between_members_as_percent_of_their_mean_size": 7.3}}}]}